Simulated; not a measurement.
{"formula": "Y3HfBi5", "space_group": "P6_3/mcm", "property": "plasma frequency and Fermi velocity", "method": {"name": "r²SCAN+rVV10", "program": "The DFT code and BoltzTraP2 26.3.1", "known_error": "In our tests on 28 metals, its plasma frequencies missed the measured ones by 13% in the median and were mostly too high, most of all in the magnets Fe and FeSn, at 1.7 and 2.6 times the measured."}, "notes": ["BoltzTraP2 interpolated the bands from 600 irreducible k-points. The sums over the Fermi surface are at 300 K, without spin–orbit coupling. The plasma frequency is Drude's, unscreened. All electrons are taken to have one mean free path λ, which isn't calculated. Correlations that make electrons heavier are left out."], "structure": {"cell": {"a": 9.498, "c": 6.364}, "sites": [["Y", "6g", 0.38, 0, 0.25], ["Hf", "2b", 0, 0, 0], ["Bi", "4d", "1/3", "2/3", 0], ["Bi", "6g", 0.7323, 0, 0.25]], "relaxed_in": "r²SCAN+rVV10", "starting_structure": "a guess, made by putting other elements into another crystal's structure, and relaxing or resizing it with learned potentials"}, "values": {"plasma_frequency_eV": 3.08, "rms_fermi_velocity_1e5_m_per_s": 4.99, "resistivity_times_mean_free_path_1e-16_ohm_m2": 32.7, "lowest_plasma_frequency_eV": 1.76, "highest_plasma_frequency_eV": 4.73, "resistivity_times_mean_free_path_along_best_axis_1e-16_ohm_m2": 17.5, "resistivity_times_mean_free_path_along_worst_axis_1e-16_ohm_m2": 58.0}, "ground_state": {"method": "r²SCAN+rVV10", "program": "dft", "energy_above_hull_meV_per_atom": 59, "magnetic_order": "none"}, "notes_on_the_results": {"notes": ["The plasma frequency is 1.76 eV in the ab plane and 4.73 along c, with a root mean square of 3.08. On their own k-mesh, these sums have 0.40 states per eV and atom at the Fermi level.", "The resistivity times λ is 58.0 × 10⁻¹⁶ Ω m² in the ab plane and 17.5 along c, with a harmonic mean of 32.7."]}, "run_times": {"this_property": ["r²SCAN+rVV10 single point with band energies, 9 runs (18 atoms, 150 k-points): from 16 s (bands at 25 k-points) to 2.4 min (bands at 600 k-points) on 16 vCPUs, summing to 11 min.", "BoltzTraP2, band interpolation and Boltzmann transport, 5 runs (18 atoms, 6 bands): from 3 s (48 irreducible k-points) to 5 s (600 irreducible k-points) on 4 vCPUs (AMD EPYC), summing to 20 s.", "Together these used 2.9 vCPU-hours."]}}